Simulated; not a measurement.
{"formula": "Rb4RhGeCl12", "space_group": "P4/mmm", "property": "a calculation that gave no result", "of": {"calculation": "magnetocrystalline anisotropy", "settings": {"functional": "r2SCAN", "self-consistent": false}}, "method": {"name": "magnetocrystalline anisotropy, for the crystal as relaxed in r²SCAN+rVV10", "program": "dft"}, "notes": ["The remaining notes are on the crystal's structure and ground state.", "Without a U, the gap in r²SCAN+rVV10 of a compound with moments on an open d shell can be several times too narrow.", "r²SCAN+rVV10 can choose the wrong magnetic order, or give one to a crystal that really has none."], "caution": "The crystal's structure or ground state is in some doubt; see the notes after the results.", "structure": {"cell": {"a": 6.862, "c": 10.001}, "sites": [["Rb", "4i", 0, 0.5, 0.2522], ["Rh", "1a", 0, 0, 0], ["Ge", "1d", 0.5, 0.5, 0.5], ["Cl", "2g", 0, 0, 0.2352], ["Cl", "2h", 0.5, 0.5, 0.268], ["Cl", "4j", 0.2385, 0.2385, 0], ["Cl", "4k", 0.263, 0.263, 0.5]], "relaxed_in": "r²SCAN+rVV10", "starting_structure": "a guess, made by putting other elements into another crystal's structure, and relaxing or resizing it with learned potentials"}, "ground_state": {"method": "r²SCAN+rVV10", "program": "dft", "energy_above_hull_meV_per_atom": 0, "magnetic_order": "antiferromagnetic"}, "notes_on_the_results": {"notes": ["The anisotropy is not settled, since the spins' response to spin–orbit coupling could not be solved in second variation. Self-consistent runs, which don't need that response, weren't made.", "The remaining notes are on the crystal's structure and ground state.", "The ground state leaves out spin–orbit coupling, which is strong on Rh, and can change or remove the moments, and with them the order and any gap."]}, "run_times": {"this_calculation": ["r²SCAN single point with force-theorem magnetic anisotropy, stopped by an error (36 atoms, 16 k-points, spin-polarised): 3.9 min on 16 vCPUs (Intel Xeon).", "r²SCAN single point (36 atoms, 16 k-points, spin-polarised): 28 s on 16 vCPUs (Intel Xeon).", "pymatgen, Ewald sums of magnetic dipoles: 1 s on 4 vCPUs (AMD EPYC).", "Together these used 70 vCPU-minutes."]}}